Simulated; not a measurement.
{"subject": "Diffusion of Ar along the coincidence interface of Ru(0001) with Ti-terminated TiN(111)", "series": ["Solutes and the host's own atoms diffusing along the coincidence interface of Ru(0001) with Ti-terminated TiN(111), in which the moving element changes", "Diffusion of Ar along interfaces of Ru (hcp), in which the liner or cap changes"], "method": "Plane-wave PAW r²SCAN, at a cutoff of 510 eV, with no spin–orbit coupling, zero-point energy, tunnelling or entropy. The periodic cell has 187 sites and one defect, 10.8 Å from its images. Its size is fixed, as are the atoms at its second interface, 12.9 Å away through the Ru and 9.5 Å on the other side. The perfect crystal's cell has 96 sites, and meshes that are about as dense. A learned potential proposed the defect's forms and the hops between them, some of several atoms at once, from 4.5 Å into the Ru, where heights are negative, to 1.0 Å beyond the interface. The guest wasn't tried on the sites of the TiN or inside that, where it may lie lower. An optimiser of ours then relaxed on r²SCAN's forces the forms that might be lowest, and the forms and saddles of the lowest routes, aiming at 0.03 eV/Å, on 4 k-points and with a Gaussian smearing of 0.25 eV. Those runs had no spin. It passed by those of the host's hops that the potential, corrected by the case's DFT results, put about 0.3 eV or more under their route's top. Hops in which atoms pass from site to site in a ring round the cell were left out. Each relaxed hop was traced from end to end, in steps that move no atom by more than about 1 Å, so a short one may have no points but its ends and its top. No frequencies were calculated. Each energy is a single point on 25 k-points, with a search for lower electronic states, extrapolated from a smearing of 0.15 eV. There the program solves a few k-points and interpolates to the rest, and the search's trials take a coarser mesh. The other methods are such single points on r²SCAN's deciding structures, on 25 k-points, scaled to their own volume of Ru: PBEsol (480 eV, lengths × 0.9954) and RPBE (480 eV, lengths × 1.0116). Lengths, charges and moments are r²SCAN's. A route is a chain of hops that carries Ar on without end, at least partly along the named direction, and its migration barrier is its highest point over that defect's lowest form. A guest and its vacancy or extra atom travel together, within about half the cell's width, so routes on which they part are left out. Each activation energy counts from the lowest state in its own cell, so where the interface binds the mover it can have a higher one than the crystal and still carry more. An activation energy adds the cost of forming that defect from the lowest state of Ar in the same cell, with the host's atoms taken from or given to the perfect crystal.", "known_errors": "In random cases without a gap, a second search, twice as hard and on another potential, changed the easiest direction's value by 0.03 eV on average (2% of the mean value), and by over 0.1 eV in 4 of 32, and the other direction's by 0.02 eV on average (1% of the mean value), and by over 0.1 eV in 3 of 32. In tests, mostly of metals' grain boundaries, a new search in a cell of about twice the area changed the easiest direction's value by 0.15 eV on average (8% of the mean value), and by over 0.1 eV in 7 of 12, and the other direction's by 0.13 eV on average (6% of the mean value), and by over 0.1 eV in 3 of 11. One ordered boundary or interface at 0 K isn't a real one, which is more disordered and has many routes.", "lab_check": "This sort missed its lab check, of activation energies along wires' interfaces. Differences between liners or caps were off by 0.39 eV, or 128% of their measured size. Real liners and caps are often amorphous, and ours are crystals.", "clean_interface": {"method": "r²SCAN", "surface_cells_of_wire_and_partner": [16, 13], "angle_between_their_shortest_lattice_vectors_deg": 13.9, "wire_strain_percent": 0, "partner_principal_strains_percent": [0.3, 0.3], "wire_thickness_A": 12.9, "partner_thickness_A": 9.5, "wire_atoms_in_a_full_layer": 16, "wire_atoms_added_at_the_interface": 0, "wires_outer_layers": [{"atoms": 16, "spacing_from_the_partners_first_layer_A": 2.24}], "pairs_across_the_interface": {"Ru-N": {"shortest_A": 3.45}, "Ru-Ti": {"shortest_A": 2.41, "within_3.67_A": {"pairs_per_nm2": 53.3, "mean_A": 2.99}}}, "work_of_separation_J_m2": 5.19, "work_of_parting_one_layer_within_the_wire_J_m2": 4.95, "found_by": "learned potentials' searches over translations and the number of the wire's atoms, with the lowest forms relaxed in r²SCAN. The orientation and termination were chosen, and the interface was kept sharp."}, "in_the_perfect_crystal": [{"defect": "Ar on a site", "searched": {"PET-MAD": {"starts": 5, "forms": 1}, "r²SCAN": {"forms": 1}}, "forms": [{"form": "A", "Ar": {"neighbours_A": {"Ru": [2.72, 2.72, 2.72, 2.72, 2.73, 2.73, 2.79, 2.8, 2.8, 2.8, 2.8, 2.8]}, "next_atom_beyond_those_A": 3.76, "Voronoi_volume_A3": 14.9, "from_the_nearest_Ru_site_A": 0.0, "Bader_charge_e": -0.15}, "over_the_lowest_form_eV": {"r²SCAN": 0.0}}], "lowest_form_over_the_lowest_state_of_Ar_here_eV": {"r²SCAN": 0.0, "PBEsol": 0.0, "RPBE": 0.0}}, {"defect": "Ar in place of Ru, with one Ru vacancy", "searched": {"PET-MAD": {"starts": 40, "forms": 12, "paths": 32}, "r²SCAN": {"forms": 3, "paths": 2, "further_tops_looked_at": 1}}, "forms": [{"form": "A", "Ar": {"neighbours_A": {"Ru": [2.44, 2.44, 2.45, 2.45]}, "next_atom_beyond_those_A": 3.06, "Voronoi_volume_A3": 17.7, "from_the_nearest_Ru_site_A": 1.32, "Bader_charge_e": -0.13}, "emptiest_Ru_site_before_it_was_emptied": {"neighbours_A": {"Ru": [2.64, 2.64, 2.64, 2.64, 2.64, 2.64, 2.7, 2.7, 2.7, 2.7, 2.7, 2.7]}, "next_atom_beyond_those_A": 3.78, "Voronoi_volume_A3": 13.5}, "nearest_atom_to_that_site_now_A": 1.32, "Ar_to_that_A": 1.32, "over_the_lowest_form_eV": {"r²SCAN": 0.0}}, {"form": "B", "Ar": {"neighbours_A": {"Ru": [2.41, 2.41, 2.45, 2.51]}, "next_atom_beyond_those_A": 3.01, "Voronoi_volume_A3": 17.6, "from_the_nearest_Ru_site_A": 1.34, "Bader_charge_e": -0.13}, "emptiest_Ru_site_before_it_was_emptied": {"neighbours_A": {"Ru": [2.64, 2.64, 2.64, 2.64, 2.64, 2.64, 2.7, 2.7, 2.7, 2.7, 2.7, 2.7]}, "next_atom_beyond_those_A": 3.78, "Voronoi_volume_A3": 13.5}, "nearest_atom_to_that_site_now_A": 1.36, "Ar_to_that_A": 1.36, "over_the_lowest_form_eV": {"r²SCAN": 0.12}}, {"form": "C", "Ar": {"neighbours_A": {"Ru": [2.63, 2.69, 2.71, 2.73, 2.75, 2.75, 2.76, 2.78, 2.82, 2.85, 2.86, 2.92]}, "next_atom_beyond_those_A": 3.65, "Voronoi_volume_A3": 15.0, "from_the_nearest_Ru_site_A": 0.15, "Bader_charge_e": -0.14}, "emptiest_Ru_site_before_it_was_emptied": {"neighbours_A": {"Ru": [2.64, 2.64, 2.64, 2.64, 2.64, 2.64, 2.7, 2.7, 2.7, 2.7, 2.7, 2.7]}, "next_atom_beyond_those_A": 3.78, "Voronoi_volume_A3": 13.5}, "nearest_atom_to_that_site_now_A": 2.47, "Ar_to_that_A": 4.5, "over_the_lowest_form_eV": {"r²SCAN": 2.01}}], "lowest_form_over_the_lowest_state_of_Ar_here_eV": {"r²SCAN": 0.61, "PBEsol": 0.9, "RPBE": 0.64}, "main_hops": [{"hop": 1, "between_forms": ["A", "C"], "atoms_that_move_A": [["Ru", 2.63], ["Ar", 1.22]], "Ar_at_the_top": {"neighbours_A": {"Ru": [2.44, 2.44, 2.64, 2.72, 2.81, 2.91, 2.91, 3.01, 3.02, 3.03]}, "next_atom_beyond_those_A": 3.17, "Voronoi_volume_A3": 15.9, "Bader_charge_e": -0.14}, "top_over_its_two_ends_eV": {"r²SCAN": [3.01, 0.99]}, "top_over_the_lowest_form_eV": {"r²SCAN": 3.01}}, {"hop": 2, "between_forms": ["B", "C"], "atoms_that_move_A": [["Ru", 2.46], ["Ar", 1.22]], "Ar_at_the_top": {"neighbours_A": {"Ru": [2.46, 2.53, 2.54, 2.58, 2.77, 2.84, 2.96, 3.04, 3.11, 3.11, 3.11]}, "next_atom_beyond_those_A": 3.31, "Voronoi_volume_A3": 15.9, "Bader_charge_e": -0.14}, "top_over_its_two_ends_eV": {"r²SCAN": [2.98, 1.09]}, "top_over_the_lowest_form_eV": {"r²SCAN": 3.1}}], "lowest_route_in_any_direction": {"hops_in_a_repeat": 8, "repeat_A": 4.26, "highest_hop": 2, "migration_barrier_eV": {"r²SCAN": 3.1, "PBEsol": 3.18, "RPBE": 2.87}}}, {"defect": "Ar as an interstitial, or on a site beside an interstitial Ru atom", "not_calculated": "The learned potential put this defect's forms, and any routes that it found, over 1 eV above another's."}], "at_the_interface": [{"defect": "Ar on a site", "searched": {"PET-MAD": {"starts": 28, "forms": 12}, "r²SCAN": {"forms": 2}}, "forms": [{"form": "A", "Ar": {"height_A": -0.92, "neighbours_A": {"Ti": [2.31], "Ru": [2.54, 2.72, 2.77, 2.78, 2.89, 2.91, 2.97, 3.02]}, "next_atom_beyond_those_A": 3.04, "Voronoi_volume_A3": 15.8, "from_the_nearest_Ru_site_A": 0.38, "Bader_charge_e": -0.22}, "over_the_lowest_form_eV": {"r²SCAN": 0.0}}], "lowest_form_over_the_lowest_state_of_Ar_here_eV": {"r²SCAN": 0.18, "PBEsol": 0.0, "RPBE": 0.11}}, {"defect": "Ar in place of Ru, with one Ru vacancy", "searched": {"PET-MAD": {"starts": 292, "forms": 208, "paths": 326}, "r²SCAN": {"forms": 15, "paths": 14, "further_tops_looked_at": 4}}, "forms": [{"form": "A", "Ar": {"height_A": -0.8, "neighbours_A": {"Ti": [2.46, 2.54], "Ru": [2.51, 2.56, 2.68]}, "next_atom_beyond_those_A": 3.13, "Voronoi_volume_A3": 17.9, "from_the_nearest_Ru_site_A": 1.28, "Bader_charge_e": -0.23}, "emptiest_Ru_site_before_it_was_emptied": {"height_A": -1.21, "neighbours_A": {"Ti": [2.41], "Ru": [2.59, 2.59, 2.63, 2.67, 2.67, 2.68, 2.68, 2.69, 2.75]}, "next_atom_beyond_those_A": 3.48, "Voronoi_volume_A3": 14.1}, "nearest_atom_to_that_site_now_A": 1.52, "Ar_to_that_A": 1.52, "over_the_lowest_form_eV": {"r²SCAN": 0.0}}, {"form": "B", "Ar": {"height_A": -0.78, "neighbours_A": {"Ti": [2.5, 2.63, 2.81], "Ru": [2.51, 2.59, 2.69], "N": [3.01]}, "next_atom_beyond_those_A": 3.23, "Voronoi_volume_A3": 18.5, "from_the_nearest_Ru_site_A": 1.39, "Bader_charge_e": -0.21}, "emptiest_Ru_site_before_it_was_emptied": {"height_A": -1.08, "neighbours_A": {"Ru": [2.64, 2.65, 2.68, 2.68, 2.7, 2.7, 2.72, 2.74, 2.8], "Ti": [2.68, 2.7, 3.03]}, "next_atom_beyond_those_A": 3.63, "Voronoi_volume_A3": 14.2}, "nearest_atom_to_that_site_now_A": 1.42, "Ar_to_that_A": 1.42, "over_the_lowest_form_eV": {"r²SCAN": 1.03}}, {"form": "C", "Ar": {"height_A": -0.59, "neighbours_A": {"Ti": [2.36, 2.66, 2.69], "Ru": [2.61, 2.73, 2.85, 2.97, 2.98, 3.11]}, "next_atom_beyond_those_A": 3.12, "Voronoi_volume_A3": 16.1, "from_the_nearest_Ru_site_A": 0.64, "Bader_charge_e": -0.24}, "emptiest_Ru_site_before_it_was_emptied": {"height_A": -1.1, "neighbours_A": {"Ti": [2.55, 2.86], "Ru": [2.64, 2.65, 2.65, 2.66, 2.67, 2.68, 2.73, 2.73, 2.79]}, "next_atom_beyond_those_A": 3.27, "Voronoi_volume_A3": 14.3}, "nearest_atom_to_that_site_now_A": 2.41, "Ar_to_that_A": 4.41, "over_the_lowest_form_eV": {"r²SCAN": 2.45}}], "lowest_form_over_the_lowest_state_of_Ar_here_eV": {"r²SCAN": 0.0, "PBEsol": 0.03, "RPBE": 0.0}, "main_hops": [{"hop": 1, "between_forms": ["one that isn't listed", "one that isn't listed"], "atoms_that_move_A": [["Ru", 2.69], ["Ar", 1.37]], "Ar_at_the_top": {"height_A": -0.56, "neighbours_A": {"Ti": [2.42, 2.57, 2.57], "Ru": [2.71, 2.86, 2.92, 3.07, 3.11]}, "next_atom_beyond_those_A": 3.14, "Voronoi_volume_A3": 17.0, "Bader_charge_e": -0.23}, "top_over_the_lowest_form_eV": {"r²SCAN": 3.27}}, {"hop": 2, "between_forms": ["C", "B"], "atoms_that_move_A": [["Ru", 2.45], ["Ar", 1.38]], "Ar_at_the_top": {"height_A": -0.76, "neighbours_A": {"Ti": [2.35, 2.73, 3.11], "Ru": [2.68, 2.69, 2.81, 2.94, 3.08, 3.1]}, "next_atom_beyond_those_A": 3.16, "Voronoi_volume_A3": 16.9, "Bader_charge_e": -0.23}, "top_over_its_two_ends_eV": {"r²SCAN": [0.83, 2.25]}, "top_over_the_lowest_form_eV": {"r²SCAN": 3.28}}, {"hop": 3, "between_forms": ["one that isn't listed", "one that isn't listed"], "atoms_that_move_A": [["Ru", 2.54], ["Ar", 1.45]], "Ar_at_the_top": {"height_A": -0.81, "neighbours_A": {"Ti": [2.38, 2.72], "Ru": [2.6, 2.65, 2.8, 2.93, 3.07, 3.09]}, "next_atom_beyond_those_A": 3.16, "Voronoi_volume_A3": 16.6, "Bader_charge_e": -0.23}, "top_over_the_lowest_form_eV": {"r²SCAN": 3.3}}, {"hop": 4, "between_forms": ["one that isn't listed", "one that isn't listed"], "atoms_that_move_A": [["Ru", 2.54], ["Ar", 1.53]], "Ar_at_the_top": {"height_A": -0.69, "neighbours_A": {"Ti": [2.39, 2.53], "Ru": [2.51]}, "next_atom_beyond_those_A": 2.87, "Voronoi_volume_A3": 16.9, "Bader_charge_e": -0.22}, "top_over_the_lowest_form_eV": {"r²SCAN": 3.3}}], "lowest_route_along_[2-1-10]": {"hops_in_a_repeat": 27, "repeat_A": {"[2-1-10]": 5.41, "[01-10]": 9.37}, "highest_hop": 4, "migration_barrier_eV": {"r²SCAN": 3.3, "PBEsol": 3.38, "RPBE": 3.04}}, "lowest_route_along_[01-10]": {"hops_in_a_repeat": 27, "repeat_A": {"[2-1-10]": 5.41, "[01-10]": 9.37}, "highest_hop": 4, "migration_barrier_eV": {"r²SCAN": 3.3, "PBEsol": 3.38, "RPBE": 3.04}}}, {"defect": "Ar as an interstitial, or on a site beside an interstitial Ru atom", "not_calculated": "The learned potential put this defect's forms, and any routes that it found, over 1 eV above another's."}], "result": {"in the perfect crystal": {"carried_in_r²SCAN_by": "Ar in place of Ru, with one Ru vacancy", "activation_energy_eV": {"r²SCAN": 3.72, "PBEsol": 4.08, "RPBE": 3.51}}, "along [2-1-10]": {"carried_in_r²SCAN_by": "Ar in place of Ru, with one Ru vacancy", "activation_energy_eV": {"r²SCAN": 3.3, "PBEsol": 3.41, "RPBE": 3.04}}, "along [01-10]": {"carried_in_r²SCAN_by": "Ar in place of Ru, with one Ru vacancy", "activation_energy_eV": {"r²SCAN": 3.3, "PBEsol": 3.41, "RPBE": 3.04}}, "segregation_energy_eV_negative_if_bound": {"r²SCAN": -1.87, "PBEsol": -1.81, "RPBE": -1.75}, "easiest_top_over_the_lowest_state_in_the_perfect_crystal_eV": {"r²SCAN": 1.43, "PBEsol": 1.6, "RPBE": 1.29}, "easiest_direction_less_the_perfect_crystal_eV": {"r²SCAN": -0.41, "PBEsol": -0.67, "RPBE": -0.47}, "agreement": "The methods agree on the sign. In r²SCAN, PBEsol and RPBE the activation energy is lower along the interface. They span 0.26 eV, or 39% of the largest.", "with_the_segregation_energy_counted": {"about": "That difference plus the segregation energy is the change in the activation energy of the flux of Ar, while it's dilute and in equilibrium with the perfect crystal. A strongly bound one soon fills its sites, and then gains less.", "easiest_direction_less_the_perfect_crystal_eV": {"r²SCAN": -2.28, "PBEsol": -2.48, "RPBE": -2.22}, "agreement": "The methods agree on the sign. In r²SCAN, PBEsol and RPBE that flux has a lower activation energy along the interface. They span 0.26 eV, or 10% of the largest."}, "log10_rates": {"about": "The common logarithm of (kT/h) exp(−E/kT), per second, with that activation energy as E. The prefactor is assumed, and entropies and correlation are left out, so it may be off by a few powers of ten.", "at_100_C": {"easiest direction": {"r²SCAN": -31.7, "PBEsol": -33.2, "RPBE": -28.2, "spread": 5.0}, "perfect crystal": {"r²SCAN": -37.4, "PBEsol": -42.2, "RPBE": -34.5, "spread": 7.7}}, "at_400_C": {"easiest direction": {"r²SCAN": -11.6, "PBEsol": -12.4, "RPBE": -9.6, "spread": 2.8}, "perfect crystal": {"r²SCAN": -14.7, "PBEsol": -17.4, "RPBE": -13.1, "spread": 4.3}}}}, "structures": {"of": "Ar in place of Ru, with one Ru vacancy, at the interface, relaxed in r²SCAN", "cell_A": [[10.8172, 0.0, 0.0], [-5.4086, 9.368, 0.0], [5.4086, -3.1227, 22.3658]], "interface_at_z_A": 11.18, "symbols": "N N N N N N N N N N N N N Ti Ti Ti Ti Ti Ti Ti Ti Ti Ti Ti Ti Ti Ru Ru Ru Ru Ru Ru Ru Ru Ru Ru Ru Ru Ru Ru Ru Ru Ti Ti Ti Ti Ti Ti Ti Ti Ti Ti Ti Ti Ti N N N N N N N N N N N N N Ti Ti Ti Ti Ti Ti Ti Ti Ti Ti Ti Ti Ti N N N N N N N N N N N N N Ti Ti Ti Ti Ti Ti Ti Ti Ti Ti Ti Ti Ti Ru Ru Ru Ru Ru Ru Ru Ru Ru Ru Ru Ru Ru Ru Ru Ru Ru Ru Ru Ru Ru Ru Ru Ru Ru Ru Ru Ru Ru Ru Ru Ru Ru Ru Ru Ru Ru Ru Ru Ru Ru Ru Ru Ru Ru Ru Ru Ru Ru Ru Ru Ru Ru Ru Ru Ru Ru Ru Ru Ru Ru Ru Ru Ru Ru Ru Ru Ru Ru Ru Ru Ru Ru Ru Ru Ru Ru Ru Ar", "lowest_form_A": [[9.99, 3.34, 18.35], [12.06, 1.21, 18.32], [2.09, 4.08, 18.36], [14.12, -0.96, 18.36], [4.12, 1.94, 18.35], [5.0, 4.84, 18.37], [0.02, 6.22, 18.4], [6.19, -0.24, 18.4], [7.04, 2.65, 18.37], [7.91, 5.51, 18.37], [8.33, -2.35, 18.4], [9.15, 0.51, 18.36], [11.24, -1.65, 18.35], [8.7, 2.21, 19.55], [10.82, 0.04, 19.5], [11.66, 2.86, 19.5], [12.87, -2.19, 19.55], [2.87, 0.72, 19.5], [3.78, 3.61, 19.55], [9.57, 5.0, 19.54], [4.91, -1.5, 19.53], [5.77, 1.47, 19.54], [6.65, 4.33, 19.54], [1.76, 5.74, 19.53], [7.88, -0.61, 19.53], [4.61, 6.52, 19.54], [1.18, 5.91, 21.86], [5.34, -1.08, 21.86], [3.97, 1.2, 21.75], [2.53, 3.52, 21.76], [3.86, 5.81, 21.76], [8.02, -1.2, 21.86], [6.76, 1.18, 21.76], [5.32, 3.51, 21.74], [6.6, 5.89, 21.74], [10.68, -1.15, 21.75], [9.41, 1.17, 21.76], [8.02, 3.59, 21.74], [9.32, 6.0, 21.76], [13.42, -1.06, 21.76], [12.06, 1.21, 21.77], [10.7, 3.58, 21.75], [7.53, 7.23, 12.27], [9.52, 5.08, 12.26], [5.02, -1.41, 12.33], [0.8, 3.06, 12.28], [1.66, 5.82, 12.31], [7.9, -0.73, 12.32], [3.02, 0.81, 12.33], [3.76, 3.68, 12.29], [4.61, 6.46, 12.28], [10.8, -0.12, 12.25], [5.85, 1.5, 12.29], [6.65, 4.35, 12.3], [8.67, 2.16, 12.32], [-1.64, 6.75, 13.48], [0.4, 4.61, 13.48], [1.25, 7.47, 13.51], [2.48, 2.46, 13.43], [3.32, 5.34, 13.49], [9.58, -1.19, 13.46], [4.6, 0.27, 13.49], [5.4, 3.16, 13.48], [6.28, 6.03, 13.46], [12.5, -0.44, 13.42], [7.46, 0.95, 13.5], [8.31, 3.85, 13.47], [10.4, 1.7, 13.36], [7.92, 5.54, 14.67], [9.98, 3.37, 14.65], [0.01, 6.25, 14.68], [12.04, 1.23, 14.61], [2.08, 4.11, 14.66], [2.92, 7.01, 14.68], [3.32, -0.94, 14.66], [4.15, 1.96, 14.68], [4.99, 4.84, 14.68], [11.25, -1.66, 14.66], [6.23, -0.22, 14.69], [7.05, 2.65, 14.69], [9.16, 0.51, 14.65], [9.57, 5.05, 15.92], [11.64, 2.9, 15.89], [1.67, 5.79, 15.93], [2.9, 0.74, 15.89], [3.74, 3.63, 15.91], [4.58, 6.51, 15.92], [4.99, -1.43, 15.93], [5.81, 1.46, 15.93], [6.66, 4.34, 15.92], [12.9, -2.15, 15.91], [7.9, -0.7, 15.93], [8.73, 2.17, 15.9], [10.82, 0.02, 15.88], [8.32, 3.84, 17.15], [10.39, 1.68, 17.15], [0.41, 4.57, 17.16], [12.49, -0.46, 17.15], [2.48, 2.42, 17.15], [3.33, 5.31, 17.16], [9.15, 6.73, 17.16], [4.57, 0.25, 17.17], [5.39, 3.14, 17.16], [6.25, 6.03, 17.16], [6.65, -1.91, 17.2], [7.48, 0.97, 17.16], [9.57, -1.18, 17.16], [10.68, 0.44, 1.6], [9.35, 2.77, 1.55], [8.01, 5.09, 1.52], [6.63, 7.44, 1.55], [2.58, 0.39, 1.58], [1.26, 2.77, 1.6], [-0.09, 5.1, 1.53], [-1.46, 7.42, 1.53], [5.27, 0.4, 1.54], [3.95, 2.75, 1.55], [2.61, 5.12, 1.53], [1.24, 7.44, 1.51], [7.97, 0.43, 1.53], [6.64, 2.76, 1.52], [5.29, 5.12, 1.53], [3.93, 7.47, 1.53], [9.32, -0.37, 3.66], [7.98, 1.97, 3.66], [6.64, 4.31, 3.65], [5.27, 6.65, 3.67], [1.23, -0.38, 3.68], [-0.13, 1.98, 3.67], [-1.47, 4.32, 3.65], [-2.83, 6.65, 3.65], [3.95, -0.39, 3.65], [2.6, 1.97, 3.68], [1.25, 4.33, 3.66], [-0.11, 6.65, 3.64], [6.64, -0.38, 3.65], [5.29, 1.96, 3.65], [3.94, 4.32, 3.67], [2.58, 6.66, 3.65], [7.99, 0.4, 5.83], [6.64, 2.75, 5.83], [5.28, 5.08, 5.83], [3.92, 7.43, 5.82], [10.68, 0.4, 5.8], [9.33, 2.76, 5.8], [7.98, 5.09, 5.82], [6.62, 7.42, 5.81], [2.59, 0.39, 5.79], [1.24, 2.75, 5.8], [-0.12, 5.09, 5.82], [-1.48, 7.41, 5.82], [5.3, 0.4, 5.82], [3.94, 2.73, 5.82], [2.58, 5.08, 5.83], [1.23, 7.43, 5.82], [9.38, -0.37, 7.95], [8.0, 1.97, 7.95], [6.62, 4.3, 7.95], [5.25, 6.63, 7.96], [12.02, -0.39, 7.87], [10.66, 1.98, 7.83], [9.33, 4.33, 7.92], [7.95, 6.66, 7.92], [3.96, -0.4, 7.89], [2.57, 1.94, 7.92], [1.22, 4.24, 7.93], [-0.13, 6.64, 7.92], [6.66, -0.38, 7.93], [5.29, 1.95, 7.94], [3.91, 4.25, 7.96], [2.56, 6.62, 7.94], [8.01, 0.41, 10.08], [6.65, 2.74, 10.1], [5.23, 5.03, 10.1], [3.83, 7.39, 10.09], [9.24, 2.93, 10.1], [7.92, 5.16, 10.08], [6.48, 7.47, 10.07], [2.64, 0.22, 9.99], [-0.08, 5.1, 10.05], [-1.47, 7.39, 10.04], [5.31, 0.32, 10.07], [3.92, 2.62, 10.1], [2.54, 5.02, 10.08], [1.2, 7.42, 10.05], [11.35, 1.51, 10.38]], "top_of_the_easiest_route_A": [[9.99, 3.34, 18.35], [12.06, 1.21, 18.32], [2.09, 4.08, 18.36], [14.12, -0.96, 18.36], [4.12, 1.94, 18.35], [5.0, 4.84, 18.37], [0.02, 6.22, 18.4], [6.19, -0.24, 18.4], [7.04, 2.65, 18.37], [7.91, 5.51, 18.37], [8.33, -2.35, 18.4], [9.15, 0.51, 18.36], [11.24, -1.65, 18.35], [8.7, 2.21, 19.55], [10.82, 0.04, 19.5], [11.66, 2.86, 19.5], [12.87, -2.19, 19.55], [2.87, 0.72, 19.5], [3.78, 3.61, 19.55], [9.57, 5.0, 19.54], [4.91, -1.5, 19.53], [5.77, 1.47, 19.54], [6.65, 4.33, 19.54], [1.76, 5.74, 19.53], [7.88, -0.61, 19.53], [4.61, 6.52, 19.54], [1.18, 5.91, 21.86], [5.34, -1.08, 21.86], [3.97, 1.2, 21.75], [2.53, 3.52, 21.76], [3.86, 5.81, 21.76], [8.02, -1.2, 21.86], [6.76, 1.18, 21.76], [5.32, 3.51, 21.74], [6.6, 5.89, 21.74], [10.68, -1.15, 21.75], [9.41, 1.17, 21.76], [8.02, 3.59, 21.74], [9.32, 6.0, 21.76], [13.42, -1.06, 21.76], [12.06, 1.21, 21.77], [10.7, 3.58, 21.75], [7.48, 7.21, 12.15], [9.52, 5.05, 12.3], [5.01, -1.44, 12.34], [0.71, 2.93, 12.31], [1.62, 5.78, 12.34], [7.85, -0.73, 12.32], [2.93, 0.77, 12.3], [3.65, 3.64, 12.3], [4.53, 6.47, 12.34], [10.77, -0.08, 12.31], [5.79, 1.4, 12.33], [6.66, 4.46, 12.39], [8.74, 2.13, 12.32], [-1.69, 6.73, 13.46], [0.38, 4.58, 13.5], [1.23, 7.45, 13.52], [2.44, 2.43, 13.44], [3.28, 5.3, 13.52], [9.53, -1.21, 13.5], [4.55, 0.25, 13.48], [5.37, 3.16, 13.41], [6.23, 6.04, 13.5], [12.48, -0.47, 13.41], [7.45, 0.95, 13.5], [8.3, 3.84, 13.47], [10.36, 1.65, 13.45], [7.9, 5.54, 14.67], [9.95, 3.37, 14.68], [-0.01, 6.25, 14.69], [12.04, 1.2, 14.63], [2.05, 4.09, 14.68], [2.89, 6.98, 14.69], [3.29, -0.96, 14.64], [4.13, 1.95, 14.67], [4.96, 4.81, 14.69], [11.23, -1.68, 14.66], [6.21, -0.24, 14.69], [7.03, 2.65, 14.66], [9.12, 0.48, 14.68], [9.55, 5.04, 15.93], [11.62, 2.88, 15.91], [1.64, 5.77, 15.94], [2.89, 0.73, 15.9], [3.72, 3.62, 15.92], [4.57, 6.5, 15.93], [4.97, -1.44, 15.93], [5.8, 1.45, 15.92], [6.64, 4.33, 15.92], [12.89, -2.15, 15.91], [7.88, -0.71, 15.94], [8.71, 2.16, 15.92], [10.8, 0.0, 15.9], [8.31, 3.83, 17.16], [10.39, 1.68, 17.16], [0.41, 4.57, 17.17], [12.48, -0.47, 17.15], [2.48, 2.42, 17.15], [3.32, 5.3, 17.16], [9.15, 6.73, 17.16], [4.56, 0.24, 17.17], [5.38, 3.14, 17.16], [6.24, 6.02, 17.16], [6.64, -1.91, 17.2], [7.46, 0.97, 17.16], [9.56, -1.19, 17.17], [10.69, 0.45, 1.58], [9.37, 2.78, 1.55], [8.03, 5.11, 1.52], [6.65, 7.45, 1.55], [2.6, 0.4, 1.58], [1.28, 2.78, 1.58], [-0.07, 5.11, 1.53], [-1.45, 7.43, 1.53], [5.29, 0.41, 1.53], [3.96, 2.76, 1.54], [2.63, 5.13, 1.53], [1.25, 7.46, 1.51], [7.99, 0.44, 1.53], [6.65, 2.77, 1.53], [5.31, 5.12, 1.52], [3.95, 7.48, 1.53], [9.35, -0.34, 3.66], [8.02, 2.0, 3.65], [6.68, 4.33, 3.64], [5.3, 6.67, 3.64], [1.25, -0.36, 3.66], [-0.1, 2.0, 3.66], [-1.43, 4.34, 3.66], [-2.79, 6.67, 3.64], [3.98, -0.38, 3.66], [2.63, 1.98, 3.66], [1.28, 4.35, 3.65], [-0.08, 6.67, 3.65], [6.66, -0.36, 3.66], [5.32, 1.98, 3.65], [3.98, 4.33, 3.64], [2.61, 6.68, 3.65], [8.03, 0.45, 5.82], [6.69, 2.78, 5.82], [5.33, 5.12, 5.81], [3.96, 7.47, 5.78], [10.73, 0.44, 5.78], [9.38, 2.79, 5.8], [8.04, 5.11, 5.82], [6.67, 7.45, 5.79], [2.62, 0.41, 5.78], [1.28, 2.78, 5.79], [-0.07, 5.12, 5.82], [-1.43, 7.44, 5.82], [5.33, 0.42, 5.81], [3.99, 2.77, 5.8], [2.66, 5.11, 5.83], [1.28, 7.46, 5.82], [9.4, -0.32, 7.92], [8.04, 2.03, 7.91], [6.69, 4.38, 7.9], [5.32, 6.69, 7.88], [12.07, -0.39, 7.86], [10.76, 2.02, 7.87], [9.4, 4.33, 7.96], [7.99, 6.68, 7.91], [3.99, -0.39, 7.9], [2.64, 1.96, 7.84], [1.33, 4.33, 7.9], [-0.05, 6.66, 7.93], [6.7, -0.33, 7.97], [5.34, 1.95, 7.87], [4.05, 4.29, 7.93], [2.66, 6.67, 7.94], [8.09, 0.46, 10.1], [3.88, 7.59, 10.06], [10.76, 0.5, 9.98], [9.59, 2.85, 10.1], [8.21, 5.19, 10.11], [5.93, 6.1, 10.27], [2.58, 0.3, 9.94], [1.39, 2.78, 9.97], [0.13, 5.11, 10.08], [-1.4, 7.4, 10.05], [5.28, 0.23, 10.13], [3.92, 2.5, 10.07], [2.79, 5.08, 10.09], [1.32, 7.43, 10.06], [6.33, 3.05, 10.49]]}, "run_times": ["search for forms and paths on the learned potential PET-MAD, 16 runs (95 to 187 atoms): 2 to 1,089 s each on 8 vCPUs (AMD EPYC, Intel Xeon).", "search for forms and paths on the learned potential PET-MAD, 2 runs (186 to 188 atoms): 3,100 to 6,147 s each on 16 vCPUs (AMD EPYC).", "force constants on the learned potential PET-MAD, from which DFT's optimiser starts, 9 runs (186 to 187 atoms): 56 to 290 s each on 8 vCPUs (AMD EPYC, Intel Xeon).", "r²SCAN relaxations of forms, paths and saddles in the DFT code, 13 runs (186 to 187 atoms): 14 to 182 s each on one H100.", "r²SCAN single point, with a search for lower electronic states, in the DFT code, 8 runs (186 to 187 atoms): 77 to 87 s each on one H100.", "PBEsol stresses of the perfect crystal, for its lattice, in the DFT code (2 atoms): 13 s on 16 vCPUs (AMD EPYC).", "PBEsol single point, with a search for lower electronic states, in the DFT code, 4 runs (186 to 187 atoms): 41 to 49 s each on one H100.", "RPBE stresses of the perfect crystal, for its lattice, in the DFT code (2 atoms): 13 s on 16 vCPUs (AMD EPYC).", "RPBE single point, with a search for lower electronic states, in the DFT code, 4 runs (186 to 187 atoms): 41 to 46 s each on one H100.", "r²SCAN single point, with a search for lower electronic states, in the DFT code (187 atoms): 119 s on one H200.", "PBEsol single point, with a search for lower electronic states, in the DFT code (187 atoms): 71 s on one H200.", "RPBE single point, with a search for lower electronic states, in the DFT code (187 atoms): 74 s on one H200.", "r²SCAN relaxations of forms, paths and saddles in the DFT code, 6 runs (95 to 96 atoms): 258 to 921 s each on 8 vCPUs (AMD EPYC 9755).", "r²SCAN single point, with a search for lower electronic states, in the DFT code, 7 runs (95 to 96 atoms): 584 to 1,774 s each on 8 vCPUs (AMD EPYC, AMD EPYC 9755).", "PBEsol single point, with a search for lower electronic states, in the DFT code, 4 runs (95 to 96 atoms): 355 to 829 s each on 8 vCPUs (AMD EPYC, AMD EPYC 9755).", "RPBE single point, with a search for lower electronic states, in the DFT code, 4 runs (95 to 96 atoms): 338 to 708 s each on 8 vCPUs (AMD EPYC, AMD EPYC 9755)."]}